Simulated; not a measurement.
{"material": "Pn-3m SiC₂N₄(110) on P4₂/mnm MgF₂(110)", "family": "junctions of semiconductors and insulators", "design": {"substrate": "MgF2", "film": "SiC2N4", "fit": 1}, "method": "Our DFT code. r²SCAN+rVV10 with PAW at 480 eV and a dipole correction, on two stoichiometric slabs that meet at one interface, in vacuum. A metal's slab is about 12 Å thick, and another's about 18 to 22 Å, or less in the densest crystals. The learned potential PET-MAD, with D3, thins the strained film, relaxes each slab's far face, and searches the placings of a few stored endings. It moves a magnetic metal, and some other magnets, only as a whole, and those thin as a usual metal does. For up to three pairs of endings, DFT then relaxes up to 6 Å on each side of the interface, with the rest of the film rigid, and the same atoms of each slab alone. The values are those of the pair with the highest work of separation less the cost of its two cuts, which is the potential's less what the bare slabs gain in DFT. Band edges are the unstrained bulk crystals' in HSE06, plus spin–orbit shifts from r²SCAN in VASP where an element is as heavy as Cu (in a magnet, only with Se, Br, Te or I). They are lined up by the atoms' potentials in each slab's middle, and followed to the interface along any field there. Where a metal's carriers enter r²SCAN's own bands, they are read just behind the relaxed atoms. The crystals were relaxed once beforehand in VASP's r²SCAN+rVV10, and PET-MAD ranked their faces.", "check_against_measurements": {"summary": "The valence offsets were compared with published measurements on 103 pairs, whatever face was measured, and the conduction offsets on 40, many of them derived from measured gaps. They were 0.91 and 0.93 eV off (root mean square). Half of the valence offsets were within 0.38 eV, but 19 missed by over 1 eV, and the worst by 3.9 eV. Sorted afterwards, those with a face that is said to be made neutral by a partly filled plane, or with a warning of a field, did no better than predicting no change, and those with a gap of over 6 eV were about 1.2 eV off. The work and the dipole are unchecked. About a fifth of the library was added after this comparison: most of its magnets, ordered alloys and semimetals, every crystal of over 24 atoms, and those with Pr, Nd or a noble gas.", "properties": {"valence offset": {"bar": "missed, with a mean error in a change of 0.92 eV, against a bar of 0.35 and 1.76 for predicting no change", "least_change_taken_as_resolved": "0.95 eV"}, "conduction offset": {"bar": "missed, with a mean error in a change of 0.70 eV, against a bar of 0.35 and 1.42 for predicting no change", "least_change_taken_as_resolved": "0.95 eV"}}}, "no_result": "In the learned potential PET-MAD the two crystals' atoms mix at once, so the search found no abrupt interface.", "run_times": ["a step, with no result: 464 s on 16 vCPUs (Intel Xeon).", "HSE06 band edges of a bulk crystal in our DFT code, 2 runs (6 to 14 atoms): 5 to 7 s each on 16 vCPUs (AMD EPYC, Intel Xeon).", "r²SCAN+rVV10 potentials and edges of a bulk crystal in our DFT code, 2 runs (6 to 14 atoms): 3 to 5 s each on 16 vCPUs (AMD EPYC)."]}